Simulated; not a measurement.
{"material": "P-6m2 ZrTe(11-20) on Fm-3m BaF₂(111)", "family": "metals on semiconductors and insulators", "design": {"substrate": "BaF2", "film": "ZrTe", "fit": 1}, "method": "One abrupt interface between two stoichiometric slabs in vacuum, at 0 K, with the film strained to the substrate. Indices are on the axes of each space group's standard setting. Each crystal was relaxed beforehand in r²SCAN+rVV10 in VASP. The learned potential PET-MAD ranked its faces and endings, and with D3 chose the arrangement, and but for magnetic metals and some other magnets set the film's thinning and inner displacements and each slab's far face, which DFT holds as they are. r²SCAN+rVV10 in our DFT code (PAW, 480 eV, dipole correction) relaxed up to 6 Å on each side of the interface, and the same atoms of each slab alone, for up to three pairs of endings. The values are those of the pair with the highest work of separation less the cost of its two cuts, which is the potential's less what the bare slabs gain in DFT. Band edges are those of the unstrained bulk crystals in HSE06, plus any spin–orbit shift from r²SCAN in VASP, lined up by the atoms' potentials in each slab's middle, and followed to the interface along any field there.", "check_against_measurements": {"summary": "The barriers were compared with published measurements on 249 pairs, whatever face was measured and with a pair's two barriers related by its measured gap, and were 0.45 eV off for electrons and 0.53 for holes (root mean square), with the largest misses on wide gaps. Their differences between two substrates under one metal beat predicting none, though for electrons only narrowly without the gaps of over 5 eV, but those between two metals on one substrate didn't: they were 0.44 eV off against 0.38, though 70% of those measured at 0.2 eV or more had the right sign. The works were compared with those of 62 pairs, mostly from liquid drops on ceramics or glass and then raised by 28% (the median by which the solid metals' calculated surface energies exceed their liquids' measured surface tensions), and were 0.76 J/m² too high on average, most of all on nitrides, SiC and diamond, and their differences were worse than predicting none (1.04 against 0.54 J/m²). The dipole is unchecked. Where two metals' barriers were calculated to differ by 0.65 eV or more, the measured difference was typically a third of that, so a ranking of metals is the calculation's, and may not hold in real contacts. The 25 electron barriers that were calculated at 0.6 eV or less, with 1.5 eV or more for holes, were 0.5 eV too low on average. About a fifth of the library was added after this comparison: most of its magnets, ordered alloys and semimetals, every crystal of over 24 atoms, and those with Pr, Nd or a noble gas. Eleven electron barriers with those metals, seven of them Cr's, were then 0.77 eV off, or 0.43 without Cr on BN, which was 2.2 eV too low. Three more were stopped unfinished.", "properties": {"electron barrier": {"bar": "missed, with an error in a change of substrate of 0.63 eV, against a bar of 0.40 and 1.31 for predicting no change", "least_change_taken_as_resolved": "0.65 eV"}, "hole barrier": {"bar": "missed, with an error in a change of substrate of 0.80 eV, against a bar of 0.40 and 1.71 for predicting no change", "least_change_taken_as_resolved": "0.8 eV"}}, "failed": {"a barrier's change between two metals on one substrate": "an error of 0.44 eV, against a bar of 0.40 and 0.38 for predicting no change", "work of separation": "an error in a change of 1.04 J/m², against a bar of 0.45 and 0.54 for predicting no change"}}, "known_limit": "Against measurements of liquid metals on crystals with a gap, this method's works of separation did worse than predicting no change. They are those of ideal, clean faces, and can be many times the measured ones, above all on diamond, SiC and nitrides. Our DFT code often warns that a k-mesh, which is shifted off Γ, lacks the crystal's symmetry. For 107 bulk crystals with that warning, the HSE06 gaps were within 0.1 eV of VASP's. Its effect on the slabs is untested.", "warnings": ["Nothing tests how far the two crystals would react in time, or whether this interface could be grown. Other faces, endings or oxygen contents can give very different values."], "caution": "Some of these results are doubtful; see the notes after them.", "substrate": {"formula": "BaF2", "space_group": "Fm-3m", "lattice_lengths_A": [6.155, 6.155, 6.155], "face": "(111)", "cells_in_the_ending": 1, "outer_planes_before_relaxing": "F, Ba at 0.9 Å, F at 1.8 Å", "on_the_relaxed_bare_face": "each element's outermost atom lies at a depth of 0.0 Å for F and 0.8 Å for Ba", "hse06_gap_eV": 8.84, "r2scan_rvv10_gap_without_spin_orbit_coupling_eV": 7.31, "spin_orbit_coupling_included": true, "bare_ionisation_energy_eV": 8.96, "bare_electron_affinity_eV": 0.12}, "film": {"formula": "ZrTe", "space_group": "P-6m2", "lattice_lengths_A": [3.785, 3.785, 3.873], "face": "(11-20)", "cells_in_the_ending": 1, "outer_planes_before_relaxing": "ZrTe, ZrTe at 1.9 Å", "on_the_relaxed_bare_face": "each element's outermost atom lies at a depth of 0.0 Å for Te and 0.9 Å for Zr", "note": "The lattice lengths are the unstrained crystal's, and the bare levels the strained film's.", "bare_work_function_eV": 3.71}, "fit": "2 cells of ZrTe(11-20) on 3 of BaF₂(111), with [1-10-1] along [1-21], in 49.2 Å² and 82 atoms; the film is strained by −0.4% and −2.7% in the plane and +1.8% along its normal", "values": {"electron_barrier_eV": 1.97, "hole_barrier_eV": 6.87, "work_of_separation_J_per_m2": 0.76, "shortest_distance_across_A": 2.08, "interface_dipole_eV": 1.62}, "standard_errors": {}, "definitions": {"electron_barrier_eV": "The substrate's conduction edge less the Fermi level.", "hole_barrier_eV": "The Fermi level less the substrate's valence edge.", "work_of_separation_J_per_m2": "The energy to part the interface into two relaxed slabs, with the film still strained.", "shortest_distance_across_A": "The shortest distance between an atom of the substrate and one of the film.", "interface_dipole_eV": "How far joining raises the film's levels against the substrate's, from where a common vacuum level puts them."}, "search": ["the learned potential PET-MAD, with D3's dispersion, relaxed 32 placings, and has a work of separation of 0.99 J/m² for this one", "BaF₂ ends, before relaxing and in one cell of its face, in F, Ba at 0.9 Å, F at 1.8 Å", "ZrTe ends, before relaxing and in one cell of its face, in ZrTe, ZrTe at 1.9 Å"], "other_endings": [], "bonding": "shortest distance across 2.08 Å (Zr–F, the film's atom first); contacts within 1.17 times their covalent radii and 0.7 Å of both atoms' shortest: Zr–F 4.1 per nm² at 2.08–2.17 Å, Te–Ba 6.1 per nm² at 3.35–3.85 Å", "structure": {"cell_A": [[0.0, 7.539, 0.0], [-6.529, -3.769, 0.0], [0.0, 0.0, 48.0]], "symbols": "F Ba F F Ba F F Ba F F Ba F F Ba F F Ba F F Ba F F Ba F F Ba F F Ba F F Ba F F Ba F F Ba F F Ba F F Ba F F Ba F F Ba F F Ba F Zr Te Zr Te Zr Te Zr Te Zr Te Zr Te Zr Te Zr Te Zr Te Zr Te Zr Te Zr Te Zr Te Zr Te", "substrate_atoms": 54, "positions_from_the_learned_potential_A": [[-4.35, -0.0, 7.05], [-2.18, 1.25, 7.87], [-4.35, 2.51, 8.78], [-2.18, 1.26, 10.51], [-4.36, 2.51, 11.42], [-4.35, 0.0, 12.33], [-4.35, 2.51, 14.1], [-4.35, 0.0, 14.99], [-2.18, 1.26, 15.88], [-4.35, 0.0, 17.66], [-2.18, 1.26, 18.54], [-4.35, 2.51, 19.43], [-2.18, 1.26, 21.21], [-4.35, 2.49, 22.03], [-4.31, 0.01, 23.09], [-4.48, 2.51, 24.86], [-4.31, -0.01, 25.71], [-2.16, 1.24, 25.94], [-6.53, 3.77, 7.05], [-4.36, 5.02, 7.87], [-0.0, 2.51, 8.78], [-4.35, -2.51, 10.51], [-0.0, 2.51, 11.42], [0.0, 0.0, 12.33], [-6.53, -1.26, 14.1], [0.0, 0.0, 14.99], [-4.35, -2.51, 15.88], [0.0, 0.0, 17.66], [-4.35, 5.03, 18.54], [-6.53, -1.26, 19.43], [-4.35, 5.03, 21.21], [-6.52, -1.24, 22.02], [-0.01, 0.01, 22.97], [-6.44, -1.18, 24.74], [-6.53, -3.64, 25.52], [-4.23, -2.4, 27.04], [-2.18, 3.77, 7.05], [-0.0, 5.02, 7.87], [-2.18, 6.28, 8.78], [-6.53, 1.26, 10.51], [-2.18, -1.26, 11.42], [-2.18, 3.77, 12.33], [-2.18, 6.28, 14.1], [-2.18, 3.77, 14.99], [-6.53, 1.26, 15.88], [-2.18, 3.77, 17.66], [-6.53, 1.26, 18.54], [-2.18, 6.28, 19.43], [-6.53, 1.26, 21.21], [-2.19, -1.26, 22.04], [-2.21, 3.75, 23.02], [-2.09, 6.19, 24.89], [-2.24, 3.7, 25.6], [-0.24, 3.62, 27.38], [-4.42, 4.53, 40.07], [-3.79, 1.85, 40.95], [-5.78, 2.17, 38.71], [-5.27, -0.71, 38.61], [-4.19, 4.93, 36.69], [-3.65, 2.1, 36.72], [-5.8, 2.14, 34.78], [-5.26, -0.7, 34.78], [-4.18, 4.95, 32.88], [-3.63, 2.12, 32.86], [-5.78, 2.14, 30.96], [-5.28, -0.74, 30.93], [-1.02, 2.96, 29.2], [-3.73, 1.95, 28.8], [-1.15, 2.65, 40.07], [-0.52, -0.03, 40.95], [-2.52, 0.28, 38.71], [-2.0, 4.94, 38.61], [-0.92, 3.04, 36.69], [-0.38, 0.21, 36.72], [-2.53, 0.25, 34.78], [-2.0, 4.95, 34.78], [-0.91, 3.06, 32.87], [-0.38, 0.23, 32.86], [-2.55, 0.25, 30.95], [-2.01, 4.94, 30.97], [-4.22, 4.77, 29.17], [-0.47, 0.09, 28.9]], "relaxed_positions_A": [[-4.35, -0.0, 7.05], [-2.18, 1.25, 7.87], [-4.35, 2.51, 8.78], [-2.18, 1.26, 10.51], [-4.36, 2.51, 11.42], [-4.35, 0.0, 12.33], [-4.35, 2.51, 14.1], [-4.35, 0.0, 14.99], [-2.18, 1.26, 15.88], [-4.35, 0.0, 17.66], [-2.18, 1.26, 18.54], [-4.35, 2.51, 19.43], [-2.18, 1.26, 21.21], [-4.33, 2.48, 22.13], [-4.35, -0.03, 23.02], [-4.63, 2.55, 24.88], [-4.27, 0.01, 25.7], [-2.24, 1.27, 24.76], [-6.53, 3.77, 7.05], [-4.36, 5.02, 7.87], [-0.0, 2.51, 8.78], [-4.35, -2.51, 10.51], [-0.0, 2.51, 11.42], [0.0, 0.0, 12.33], [-6.53, -1.26, 14.1], [0.0, 0.0, 14.99], [-4.35, -2.51, 15.88], [0.0, 0.0, 17.66], [-4.35, 5.03, 18.54], [-6.53, -1.26, 19.43], [-4.35, 5.03, 21.21], [-6.55, -1.24, 22.08], [0.03, 0.01, 22.93], [-6.37, -1.07, 24.68], [-6.6, -3.53, 25.53], [-4.29, -2.45, 26.91], [-2.18, 3.77, 7.05], [-0.0, 5.02, 7.87], [-2.18, 6.28, 8.78], [-6.53, 1.26, 10.51], [-2.18, -1.26, 11.42], [-2.18, 3.77, 12.33], [-2.18, 6.28, 14.1], [-2.18, 3.77, 14.99], [-6.53, 1.26, 15.88], [-2.18, 3.77, 17.66], [-6.53, 1.26, 18.54], [-2.18, 6.28, 19.43], [-6.53, 1.26, 21.21], [-2.18, -1.22, 22.13], [-2.22, 3.82, 22.99], [-2.08, 6.1, 24.92], [-2.27, 3.66, 25.6], [-0.19, 3.29, 27.25], [-4.42, 4.45, 40.03], [-3.79, 1.78, 40.91], [-5.79, 2.09, 38.67], [-5.27, -0.79, 38.57], [-4.19, 4.85, 36.64], [-3.65, 2.02, 36.68], [-5.8, 2.06, 34.73], [-5.27, -0.78, 34.73], [-4.19, 4.89, 32.81], [-3.63, 2.05, 32.8], [-5.77, 2.06, 30.86], [-5.28, -0.82, 30.84], [-1.04, 2.96, 29.12], [-3.71, 1.88, 28.69], [-1.16, 2.57, 40.03], [-0.53, -0.11, 40.91], [-2.52, 0.21, 38.67], [-2.01, 4.86, 38.57], [-0.93, 2.97, 36.64], [-0.39, 0.13, 36.68], [-2.54, 0.18, 34.73], [-2.0, 4.88, 34.73], [-0.9, 2.99, 32.81], [-0.38, 0.15, 32.8], [-2.56, 0.19, 30.85], [-2.0, 4.9, 30.94], [-4.13, 4.74, 29.05], [-0.44, 0.05, 28.85]], "largest_force_eV_per_A": 0.061}, "notes_on_the_results": {"warnings": ["The joined cell has rearranged, moving an atom of F in BaF₂ by 1.9 Å, and another search could end elsewhere."]}, "run_times": ["structure search with the learned potential PET-MAD and D3 (82 atoms): 103 s on 16 vCPUs (AMD EPYC).", "r²SCAN+rVV10 potentials and edges of a bulk crystal in our DFT code (3 atoms): 10 s on 16 vCPUs (AMD EPYC).", "HSE06 band edges of a bulk crystal in our DFT code (3 atoms): 6 s on 16 vCPUs (AMD EPYC).", "r²SCAN+rVV10 relaxation of a slab in our DFT code, 3 runs (28 to 82 atoms): 81 to 503 s each on 16 vCPUs (Intel Xeon).", "r²SCAN+rVV10 single point of a slab in our DFT code, 3 runs (28 to 82 atoms): 42 to 355 s each on 16 vCPUs (AMD EPYC, Intel Xeon)."]}